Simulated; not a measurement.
{"formula": "Fr2HgSe", "space_group": "Fm-3m", "property": "relaxed structure and formation energy", "method": {"name": "r²SCAN+rVV10", "program": "dft", "known_error": "On compounds with a large volume per atom in our tests, it missed measured formation enthalpies by 0.06 eV per atom and volumes by 1.7% on average."}, "notes": ["A learned potential took the relaxation's first steps, and DFT finished it. No distortion of lower symmetry was looked for, except any that an order of spins or orbitals brings, so the crystal may be unstable against one.", "The values with spin–orbit coupling rest on a further run, with no atom moved. All the others leave it out.", "The hull is built from a list of measured and predicted phases of these elements, in the same method. Most of those were relaxed by a learned potential and then loosely by DFT, which in a few left the potential's cell as it was.", "Our list of phases has no other structure of this formula, so none was compared.", "Nearly all the compounds of Fr from which the hull is built are copies of like elements' compounds, so a missing competing phase is likelier than usual.", "Francium has no stable isotope, so this crystal is radioactive.", "The gap in r²SCAN+rVV10 is typically 20 to 30% too narrow, by our tests.", "With spin–orbit coupling a gap in r²SCAN+rVV10 is usually too narrow, so it needn't be nearer the real one than the gap without."], "structure": {"cell": {"a": 8.644}, "sites": [["Fr", "8c", 0.25, 0.25, 0.25], ["Hg", "4a", 0, 0, 0], ["Se", "4b", 0.5, 0.5, 0.5]], "relaxed_in": "r²SCAN+rVV10", "before_relaxation": {"source": "a guess, made by putting other elements into another crystal's structure, with its cell estimated from like compounds, by learned potentials and a fit to DFT's volumes", "space_group": "Fm-3m", "cell": {"a": 8.805}, "sites": [["Fr", "8c", 0.25, 0.25, 0.25], ["Hg", "4a", 0, 0, 0], ["Se", "4b", 0.5, 0.5, 0.5]]}}, "values": {"formation_energy_eV_per_atom": -0.89, "energy_above_hull_meV_per_atom": 42, "band_gap_eV": 1.85, "gap_is_direct": false, "least_direct_gap_eV": 2.1, "density_g_per_cm3": 7.46, "volume_Å3_per_atom": 40.37, "magnetic_order": "none", "formation_energy_with_spin_orbit_eV_per_atom": -0.882, "band_gap_with_spin_orbit_eV": 1.71, "least_direct_gap_with_spin_orbit_eV": 1.87, "dimensions_of_bonding": 3, "is_polar": false, "nearest_neighbours_Å": {"Fr–Hg": 3.74, "Fr–Se": 3.74}, "neighbours": {"Fr": "4 Se at 3.74 Å and 4 Hg at 3.74 Å [FrSe₄ tetrahedron]", "Hg": "8 Fr at 3.74 Å [cube]", "Se": "8 Fr at 3.74 Å [SeFr₈ cube]"}, "lowest_mixture_of_other_formulas": [{"formula": "Fr2Se", "space_group": "Pnma", "share_of_atoms": 0.643, "formation_energy_eV_per_atom": -1.234, "structure_is_by_analogy": true}, {"formula": "Fr2Hg27", "space_group": "Im-3", "share_of_atoms": 0.259, "formation_energy_eV_per_atom": -0.102, "structure_is_by_analogy": true}, {"formula": "Fr6HgSe4", "space_group": "P6_3mc", "share_of_atoms": 0.098, "formation_energy_eV_per_atom": -1.141, "structure_is_by_analogy": true}], "energy_above_that_mixture_meV_per_atom": 42}, "notes_on_the_results": {"notes": ["The formation energy is relative to bcc Fr (a calculated form, as the solid has never been made), solid Hg and trigonal Se.", "The relaxed crystal is itself among the listed phases, one built by analogy with a form of Cs₂HgTe.", "No moments survive from a start with parallel spins.", "The band gap is indirect, from W to a point near k = (0.5, 0, 0). The least direct gap lies at a point near k = (0.5, 0, 0). Here k is in the reciprocal axes of the conventional cell."]}, "run_times": {"relaxation_and_ground_state": ["The learned potential PET-MAD, first guess at the structure, which DFT may not use (4 atoms): 15 s on 4 vCPUs (AMD EPYC).", "r²SCAN+rVV10 single point, 2 runs (4 atoms, 4×4×4 k-mesh): 11 s and 36 s (spin-polarised) on 4 vCPUs (Intel Xeon).", "r²SCAN+rVV10 relaxation, 2 runs (4 atoms): 33 s (6×6×6 k-mesh, 3 steps) and 38 s (4×4×4 k-mesh, 7 steps) on 4 vCPUs (Intel Xeon).", "r²SCAN+rVV10 single point with band energies, 4 runs (4 atoms, 4×4×4 k-mesh): from 9 s (bands at 17 k-points) to 13 s (bands at 34 k-points) on 4 vCPUs (Intel Xeon), summing to 43 s.", "r²SCAN+rVV10+SOC single point with band energies (4 atoms, 4×4×4 k-mesh, bands at 10 k-points): 56 s on 4 vCPUs (Intel Xeon).", "r²SCAN+rVV10+SOC single point with band energies (4 atoms, 4×4×4 k-mesh, with a search for the band edges over many further k-points): 50 s on 16 vCPUs (Intel Xeon).", "Together these used 29 vCPU-minutes."]}}